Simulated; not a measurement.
{"formula": "Fr5RbH6", "space_group": "C2/m", "property": "effective masses", "method": {"name": "r²SCAN+rVV10 without spin–orbit coupling or phonons, as the bare bands' conductivity masses, averaged over each edge's carriers at 300 K", "program": "The DFT code and BoltzTraP2 26.3.1", "known_error": "In our tests against HSE06 with spin–orbit coupling, r²SCAN's mean masses were 8% off for the electrons of 12 semiconductors and 13% off for the holes of nine, which were mostly too light."}, "notes": ["A carrier's mass is the harmonic mean over directions.", "The distance to the next band is the least at one k-point, among the states within 0.1 eV of the edge.", "Spin–orbit coupling on its heavy atoms can change the masses markedly.", "Coordinates of k are in the reciprocal axes of the conventional cell.", "The remaining notes are on the crystal's structure and ground state.", "Nearly all the compounds of Fr from which the hull is built are copies of like elements' compounds, so a missing competing phase is likelier than usual.", "The gap in r²SCAN+rVV10 is typically 20 to 30% too narrow, by our tests."], "caution": "Some of these results are doubtful; see the notes after them.", "structure": {"cell": {"a": 7.756, "b": 13.431, "c": 7.752, "beta": 109.52}, "sites": [["Fr", "2a", 0, 0, 0], ["Fr", "4g", 0, 0.3308, 0], ["Fr", "4h", 0, 0.1663, 0.5], ["Rb", "2d", 0, 0.5, 0.5], ["H", "4i", 0.2639, 0, 0.7453], ["H", "8j", 0.2389, 0.3412, 0.7409]], "relaxed_in": "r²SCAN+rVV10", "starting_structure": "a guess, made by putting other elements into another crystal's structure, with its cell estimated from like compounds, by learned potentials and a fit to DFT's volumes"}, "values": {"electron_mass_mₑ": 0.41, "electron_masses_by_direction_mₑ": {"at 10° from [101]": 0.41, "across that direction": 0.42}, "electron_density_of_states_mass_mₑ": 0.87, "effective_density_of_conduction_states_at_300_K_per_cm3": 2e+19, "conduction_bottom_at": "Γ", "distance_to_the_next_conduction_band_eV": 0.89, "hole_mass_mₑ": 0.7, "hole_masses_by_direction_mₑ": {"at 3° from a": 0.66, "at 3° from the normal to the ab plane": 0.7, "along b": 0.72}, "hole_density_of_states_mass_mₑ": 1.4, "effective_density_of_valence_states_at_300_K_per_cm3": 4.2e+19, "valence_top_at": "zone-boundary point k = (0, 1, 0)", "distance_to_the_next_valence_band_eV": 0.28}, "ground_state": {"method": "r²SCAN+rVV10", "program": "dft", "energy_above_hull_meV_per_atom": 5, "magnetic_order": "none"}, "notes_on_the_results": {"notes": ["The valence band comes within 0.02 eV of its top at Γ too.", "HSE06 puts the conduction bottom at zone-boundary point k = (0, 1, 0), so the electrons' masses may differ from these."]}, "run_times": {"this_property": ["r²SCAN+rVV10 single point with band energies, 6 runs (12 atoms, 3×3×3 k-mesh): from 18 s (bands at 46 k-points) to 64 s (bands at 320 k-points) on 16 vCPUs, summing to 4.0 min.", "BoltzTraP2, band interpolation and Boltzmann transport (12 atoms, 4 bands, 696 irreducible k-points): 26 s on 4 vCPUs (AMD EPYC).", "Together these used 65 vCPU-minutes."]}}